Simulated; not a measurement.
{"formula": "K2RaBr6", "space_group": "P-1", "property": "band gap", "method": {"name": "HSE06, without phonons or spin–orbit coupling, but for the values that name the coupling", "program": "dft", "known_error": "In our tests on 150 semiconductors to which it gave 1 to 4 eV, HSE06 missed the measured gap by 0.3 eV on average, and was up to about 1 eV too narrow in ionic ones."}, "notes": ["The change that spin–orbit coupling makes to the gap is from HSE06 made self-consistent with it.", "Coordinates of k are in the reciprocal axes of the conventional cell.", "The remaining notes are on the crystal's structure and ground state.", "Nearly all the compounds of Ra from which the hull is built are copies of like elements' compounds, so a missing competing phase is likelier than usual."], "structure": {"cell": {"a": 4.745, "b": 8.093, "c": 8.912, "alpha": 69.95, "beta": 82.84, "gamma": 75.86}, "sites": [["K", "2i", 0.2306, 0.6101, 0.7108], ["Ra", "1a", 0, 0, 0], ["Br", "2i", 0.1642, 0.66, 0.3269], ["Br", "2i", 0.304, 0.1009, 0.5504], ["Br", "2i", 0.358, 0.2631, 0.0716]], "relaxed_in": "r²SCAN+rVV10", "starting_structure": "a guess, made by putting other elements into another crystal's structure, with its cell estimated from like compounds, by learned potentials and a fit to DFT's volumes"}, "values": {"band_gap_eV": 3.05, "gap_type": "direct", "valence_top_at": "zone-boundary point k = (0, 0.5, 0)", "conduction_bottom_at": "zone-boundary point k = (0, 0.5, 0)", "least_direct_gap_eV": 3.05, "band_gap_with_spin_orbit_eV": 3.02, "least_direct_gap_with_spin_orbit_eV": 3.02}, "ground_state": {"method": "r²SCAN+rVV10", "program": "dft", "energy_above_hull_meV_per_atom": 48, "band_gap_eV": 2.33, "band_gap_with_spin_orbit_eV": 2.28, "magnetic_order": "none"}, "run_times": {"this_property": ["HSE06 single point with band energies, 2 runs (9 atoms): 12 s (12 k-points, bands at 3 k-points) and 22 s (40 k-points, bands at 7 k-points) on 16 vCPUs (Intel Xeon).", "HSE06+SOC single point with band energies (9 atoms, 12 k-points, bands at 3 k-points): 4.0 min on 32 vCPUs (Intel Xeon).", "Together these used 2.3 vCPU-hours."]}}